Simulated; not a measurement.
{"series": "Defects on a site of Zn in wurtzite ZnO, at the charge -1", "what_changes": "the guest", "about": "These values are gathered from the members' own records, and the series may have further members that aren't given here. A pair of members is compared in the methods that have both. The methods disagree on it if two put it in opposite orders, each by more than any stated margin, and it's otherwise too close to tell if one is within that margin. Signs are counted likewise. A percentage is null where the mean size is within the margin. Agreement between methods doesn't show that they're right.", "quantities": [{"quantity": "the relaxation volume with the Fermi level tied to the valence band's edge, in Å³", "methods_and_checks": ["Plane-wave PAW DFT, from supercells' stresses, with each method on its own lattice. Against measurements, and as a share of their mean size, HSE06 missed the volumes of 12 dopants in Si, Ge, GaAs and diamond by 20% on average, the pressure shifts of 16 levels in Si, Ge, GaAs and InP by 19%, and the traceless dipoles of 6 defects in Si and diamond by 26%, with every clear sign right. Most of those levels' shifts are largely the band's own. No other host was checked, and so no oxide or nitride."], "members": [{"member": "Ag on a site of Zn", "HSE06": 7.5, "DD-r²SCAN": 7.1, "r²SCAN": 6.5, "HSEsol": 6.8}, {"member": "Au on a site of Zn", "HSE06": 9.2, "DD-r²SCAN": 8.6, "r²SCAN": 8.0}, {"member": "K on a site of Zn", "HSE06": 12.3, "DD-r²SCAN": 11.7, "r²SCAN": 11.3, "HSEsol": 11.5}, {"member": "Li on a site of Zn", "HSE06": -3.4, "DD-r²SCAN": -3.6, "r²SCAN": -4.1}, {"member": "Na on a site of Zn", "HSE06": 4.9, "DD-r²SCAN": 4.5, "r²SCAN": 4.1}, {"member": "Pd on a site of Zn", "HSE06": 6.0, "DD-r²SCAN": 5.9, "HSEsol": 5.1}, {"member": "a vacancy of Zn", "HSE06": 2.9, "DD-r²SCAN": 2.4, "HSEsol": 1.8}], "agreement": {"margin": 0.7, "all methods": {"on_each_member's_sign": {"agree": 7, "disagree": 0}, "on_each_pair's_order": {"agree": 21, "disagree": 0}}, "DD-r²SCAN against HSE06": {"on_each_member's_sign": {"agree": 7, "disagree": 0}, "on_each_pair's_order": {"agree": 21, "disagree": 0}, "mean_difference": -0.4, "mean_absolute_difference_as_percent_of_the_mean_size": 6.1, "mean_absolute_difference_in_changes_between_members_as_percent_of_their_mean_size": 3.9}, "r²SCAN against HSE06": {"on_each_member's_sign": {"agree": 5, "disagree": 0}, "on_each_pair's_order": {"agree": 10, "disagree": 0}, "mean_difference": -0.94, "mean_absolute_difference_as_percent_of_the_mean_size": 12.6, "mean_absolute_difference_in_changes_between_members_as_percent_of_their_mean_size": 3.4}, "HSEsol against HSE06": {"on_each_member's_sign": {"agree": 4, "disagree": 0}, "on_each_pair's_order": {"agree": 6, "disagree": 0}, "mean_difference": -0.875, "mean_absolute_difference_as_percent_of_the_mean_size": 12.2, "mean_absolute_difference_in_changes_between_members_as_percent_of_their_mean_size": 4.4}}}]}